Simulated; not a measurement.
{"material": "amorphous Si₈₈La₁₂ oxynitride with 22% N", "family": "silicate, aluminate and oxynitride glasses", "design": {"Al": 0, "Mg": 0, "Sr": 0, "La": 12, "Y": 0, "Sc": 0, "Ta": 0, "Ti": 0, "nitrogen": 22}, "nominal_atomic_percent": {"Si": 32.03, "La": 4.37, "O": 49.61, "N": 13.99}, "method": "One small cell of this glass, which a learned potential quenched from the melt. r²SCAN in the DFT code relaxed the atoms without spin, in a cell whose volume the potential had set, and HSE06 was run on the result. A gap lies between a cell's highest filled and lowest empty levels at Γ, so tail and defect states count. The formation energy is from the elements' crystals and O₂ and N₂ molecules, with no correction. The quench is many orders of magnitude faster than any real melt's, and the glass has no hydrogen or pores, so a deposited film may be denser or lighter. This composition may crystallise, unmix or lose nitrogen when it is really melted.", "check_against_measurements": "None of these values has been checked against measurements.", "atoms_in_the_cell": {"La": 3, "N": 11, "O": 40, "Si": 26}, "shows_crystalline_order": false, "formation_energy_ev_per_atom": -2.539, "r2scan_gap_ev": 3.424, "hse06_gap_ev": 4.609, "relaxation": {"converged": true, "steps": 8, "energy_change_ev": -0.143, "largest_force_left_ev_per_angstrom": 0.058}, "structure_from_the_learned_potential": {"cubic_cell_side_angstrom": 10.326, "positions_angstrom": {"La": [[0.443, 3.752, 3.243], [3.926, 8.447, 7.132], [0.118, 7.296, 6.632]], "N": [[4.764, 4.13, 2.426], [1.065, 2.411, 5.207], [5.923, 3.776, 5.1], [1.906, 0.211, 2.905], [4.906, 6.302, 6.315], [9.432, 3.242, 9.599], [7.272, 5.667, 2.302], [0.408, 8.754, 4.538], [9.532, 9.699, 2.064], [3.628, 2.123, 4.305], [4.568, 1.351, 1.842]], "O": [[1.343, 10.0, 0.229], [5.11, 6.844, 3.309], [5.586, 9.473, 8.319], [0.916, 5.236, 9.134], [8.437, 10.068, 4.747], [3.319, 4.653, 4.889], [9.07, 6.304, 8.033], [9.851, 5.594, 1.116], [3.09, 8.33, 4.398], [8.026, 9.332, 7.322], [2.135, 6.117, 0.999], [6.927, 4.842, 7.435], [1.496, 8.909, 7.958], [3.332, 1.961, 7.134], [8.341, 7.82, 3.499], [8.236, 1.124, 0.4], [9.587, 5.511, 3.914], [9.489, 1.133, 6.79], [5.071, 9.653, 3.591], [4.034, 3.039, 9.882], [6.621, 1.635, 3.607], [3.462, 4.45, 7.658], [3.062, 7.971, 9.708], [0.45, 7.646, 10.046], [7.348, 6.096, 5.131], [4.82, 6.253, 0.776], [6.961, 1.318, 6.168], [7.542, 5.239, 10.025], [10.161, 3.783, 7.104], [6.807, 9.94, 1.864], [2.57, 2.74, 1.869], [8.675, 2.886, 4.991], [8.602, 3.456, 1.714], [3.548, 8.274, 1.847], [7.878, 9.048, 9.982], [6.734, 7.239, 8.531], [2.476, 0.077, 5.594], [0.186, 1.773, 1.465], [2.271, 6.535, 6.558], [1.661, 2.824, 8.825]], "Si": [[9.954, 2.534, 6.07], [3.118, 1.436, 2.809], [3.466, 5.456, 6.348], [0.678, 0.189, 1.644], [8.145, 9.953, 0.988], [8.295, 4.978, 1.094], [3.191, 3.045, 8.401], [5.536, 5.694, 2.182], [4.13, 2.945, 1.217], [7.028, 8.834, 8.586], [2.571, 1.738, 5.659], [5.805, 0.533, 2.72], [4.447, 3.669, 4.161], [6.23, 5.298, 6.017], [9.303, 9.094, 3.72], [1.554, 8.737, 9.543], [9.213, 2.37, 0.584], [8.142, 6.235, 3.723], [7.612, 5.863, 8.51], [3.434, 7.104, 0.738], [1.873, 9.494, 4.339], [0.722, 6.109, 0.137], [0.318, 3.749, 8.681], [8.209, 0.255, 6.277], [4.29, 8.25, 3.293], [7.039, 2.447, 4.964]]}}, "structure_relaxed_by_dft": {"cubic_cell_side_angstrom": 10.326, "positions_angstrom": {"La": [[0.498, 3.719, 3.253], [4.012, 8.47, 7.155], [0.182, 7.408, 6.84]], "N": [[4.732, 4.121, 2.422], [1.036, 2.404, 5.231], [5.91, 3.752, 5.1], [1.914, 0.194, 2.932], [4.929, 6.312, 6.262], [9.472, 3.278, 9.649], [7.245, 5.665, 2.265], [0.419, 8.734, 4.584], [9.542, 9.67, 2.087], [3.602, 2.118, 4.291], [4.579, 1.327, 1.83]], "O": [[1.357, 10.025, 0.27], [5.099, 6.831, 3.303], [5.615, 9.535, 8.359], [0.905, 5.271, 9.055], [8.425, 10.005, 4.765], [3.311, 4.631, 4.909], [9.007, 6.344, 8.047], [9.766, 5.723, 0.991], [3.098, 8.319, 4.425], [8.029, 9.304, 7.336], [2.061, 6.164, 0.944], [6.91, 4.844, 7.423], [1.648, 9.075, 7.974], [3.342, 2.011, 7.112], [8.375, 7.771, 3.519], [8.257, 1.121, 0.427], [9.574, 5.428, 3.788], [9.462, 1.105, 6.797], [5.058, 9.647, 3.582], [4.062, 3.044, 9.876], [6.624, 1.62, 3.592], [3.499, 4.486, 7.672], [3.097, 8.005, 9.732], [0.476, 7.703, 9.857], [7.392, 6.021, 5.105], [4.77, 6.235, 0.78], [6.931, 1.264, 6.154], [7.457, 5.203, 9.998], [10.137, 3.76, 7.118], [6.817, 9.897, 1.867], [2.575, 2.693, 1.834], [8.647, 2.86, 5.022], [8.612, 3.489, 1.717], [3.51, 8.247, 1.88], [7.907, 9.03, 9.996], [6.667, 7.252, 8.534], [2.485, 0.086, 5.602], [0.176, 1.762, 1.528], [2.294, 6.55, 6.592], [1.681, 2.85, 8.827]], "Si": [[9.919, 2.51, 6.099], [3.129, 1.41, 2.795], [3.483, 5.478, 6.35], [0.678, 0.186, 1.692], [8.167, 9.941, 0.996], [8.28, 4.985, 1.04], [3.207, 3.078, 8.39], [5.517, 5.689, 2.168], [4.124, 2.919, 1.199], [7.033, 8.838, 8.611], [2.554, 1.746, 5.664], [5.821, 0.508, 2.711], [4.435, 3.651, 4.164], [6.244, 5.282, 5.994], [9.322, 9.052, 3.749], [1.629, 8.816, 9.543], [9.232, 2.383, 0.616], [8.146, 6.187, 3.685], [7.556, 5.872, 8.503], [3.4, 7.104, 0.746], [1.876, 9.479, 4.372], [0.668, 6.172, 0.038], [0.328, 3.757, 8.678], [8.191, 0.22, 6.282], [4.276, 8.235, 3.307], [7.023, 2.412, 4.975]]}}, "run_times": ["a learned potential's quench at 7 K/ps in LAMMPS, 4 melts to a run, 4 runs (401 to 404 atoms): 4,142 to 4,609 s each on 4 vCPUs (AMD EPYC).", "a learned potential's quench of 6 small cells in LAMMPS (80 atoms): 329 s on 4 vCPUs (AMD EPYC).", "r²SCAN relaxation, 6 runs (80 to 82 atoms): 29 to 79 s each on 16 vCPUs (AMD EPYC, Intel Xeon).", "r²SCAN single point, 6 runs (80 to 82 atoms): 7 to 12 s each on 16 vCPUs (AMD EPYC, Intel Xeon).", "HSE06 single point, 6 runs (80 to 82 atoms): 14 to 28 s each on 16 vCPUs (AMD EPYC, Intel Xeon)."]}